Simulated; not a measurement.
{"formula": "Ba6Sc2Ga4O15", "space_group": "P2/c", "property": "orbital make-up of the electronic states", "method": {"name": "r²SCAN, with Löwdin's projections of the states", "program": "our DFT code", "known_error": "In our tests on 61 crystals, our DFT code and VASP agreed within 0.05 eV on a centre and 1 point on a share nine times in ten, but another choice of orbitals often changes a share by 10 to 60% of itself, and typically moves a centre by 0.1 eV, or by 0.3 for an early metal's d and 0.7 for a metal's p."}, "notes": ["Our DFT code projects the states on free atoms' orbitals, made orthogonal by Löwdin's method, and our own script averages over energy, so counts and shares are approximate.", "A shell's centre is the mean energy of the middle 80% of its filled states, over all its element's atoms, and its marks are the means around their 10% and 90% points. Its count includes its share of the bonds, so a formally empty shell has one too.", "What a shell has below the lowest energy that is counted, as in the 2s bands of N, O and F, is left out, so its count can be short.", "Energies are from the valence-band top, and states are counted down to −12 eV, or −17 for Ba 5p and Ga 4s. A shell may have gaps between its marks, so its centre is a mean and needn't be a level. Weight in a distant band can pull a mark far out, and the centre too.", "The shares of the highest filled and the lowest empty state are means over any states that are degenerate with them. Those within 0.3 eV can differ, since a flatter band nearby can outweigh that state.", "The empty d shell of Ba is projected on for the shares, and not for the counts.", "The d shells of Ba and Sc are wide enough to take in part of the neighbours' states, so their weight in the filled states can be too high.", "These states are calculated without spin–orbit coupling, which would split Ba 5p.", "The remaining notes are on the crystal's structure and ground state.", "The gap in r²SCAN is typically 20 to 30% too narrow, by our tests."], "caution": "Some of these results are doubtful; see the notes after them.", "values": {"filled_shells": {"Ba 5p": {"electrons_per_atom": 5.9, "centre_eV": -10.35, "lower_mark_eV": -10.7, "upper_mark_eV": -9.3}, "Sc 3d": {"electrons_per_atom": 1.2, "centre_eV": -2.11, "lower_mark_eV": -4.6, "upper_mark_eV": -0.9}, "Ga 4s": {"electrons_per_atom": 0.5, "centre_eV": -4.98, "lower_mark_eV": -6.1, "upper_mark_eV": -3.9}, "Ga 4p": {"electrons_per_atom": 0.8, "centre_eV": -2.66, "lower_mark_eV": -5.7, "upper_mark_eV": -1.4}, "O 2p": {"electrons_per_atom": 5.2, "centre_eV": -1.41, "lower_mark_eV": -3.6, "upper_mark_eV": -0.3}}, "shares_within_0.3_eV_of_the_valence_band_top_percent": {"O 2p": 93, "Ba 5d": 2, "the rest": 4}, "shares_within_0.3_eV_of_the_conduction_band_bottom_percent": {"Ba 5d": 30, "O 2p": 11, "Ga 4p": 7, "Sc 3d": 5, "Ga 4s": 3, "the rest": 44}, "shares_of_the_highest_filled_state_percent": {"O 2p": 95, "the rest": 5}, "shares_of_the_lowest_empty_state_percent": {"Ba 5d": 24, "O 2p": 9, "Ga 4p": 6, "Sc 3d": 4, "Ga 4s": 4, "the rest": 53}}, "structure": {"cell": {"a": 7.843, "b": 5.844, "c": 18.192, "beta": 91.69}, "sites": [["Ba", "2e", 0, 0.2277, 0.25], ["Ba", "2f", 0.5, 0.1877, 0.25], ["Ba", "4g", 0.0237, 0.2483, 0.5883], ["Ba", "4g", 0.4985, 0.2531, 0.9221], ["Sc", "4g", 0.2499, 0.2489, 0.4114], ["Ga", "4g", 0.2311, 0.2635, 0.7699], ["Ga", "4g", 0.2465, 0.2471, 0.0563], ["O", "2e", 0, 0.703, 0.25], ["O", "4g", 0.045, 0.264, 0.106], ["O", "4g", 0.2332, 0.013, 0.4968], ["O", "4g", 0.235, 0.4955, 0.9903], ["O", "4g", 0.2454, 0.0241, 0.8374], ["O", "4g", 0.2747, 0.4699, 0.3199], ["O", "4g", 0.3178, 0.1661, 0.6851], ["O", "4g", 0.4736, 0.2515, 0.088]], "relaxed_in": "r²SCAN", "starting_structure": "a guess, made by putting other elements into another crystal's structure, and relaxing or resizing it with learned potentials"}, "ground_state": {"method": "r²SCAN", "program": "our DFT code", "energy_above_hull_meV_per_atom": 3, "magnetic_order": "none"}, "notes_on_the_results": {"notes": ["The highest energy at which Ba 5p holds most of the states is −9.96 eV, and the next band begins 4.20 eV above that.", "The rest of the states lies in shells that aren't named, such as most elements' outer s, or in no orbital, as between the atoms. At the conduction-band bottom it is so large that the named shells are a poor description. Most metals' empty p shells aren't projected on, so their neighbours' counts and shares take in part of that weight."]}, "run_times": {"this_property": ["Our DFT code, r²SCAN single point with density of states, 2 runs (54 atoms, 60 k-points, 210-point k-mesh for the density of states): 3.0 to 3.1 min each on 16 vCPUs (AMD EPYC).", "Of these, the runs added for the analysis of the shells (methods run: r²SCAN) used 49 vCPU-minutes.", "Of these, the runs added for the analysis of the band edges (methods run: r²SCAN) used 50 vCPU-minutes.", "A calculation may also rest on runs that weren't added for it."]}}